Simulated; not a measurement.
{"subject": "a clean grain boundary", "material": "TaN (WC type)", "boundary": "(30-34) twin boundary", "method": "Plane-wave PAW DFT in our DFT code, at 0 K, without vibrations or spin–orbit coupling. The cell is a periodic bicrystal of 92 atoms, with two equivalent boundaries about 13 Å apart. r²SCAN relaxed its atoms (to 0.01 eV/Å, from a shaken start in place of the program's test for saddles) and its third vector, with the other two held at r²SCAN's bulk lattice. The boundary's energy is the bicrystal's excess over the perfect crystal, on the same k-points in the plane. The work of separation is the energy to part one boundary into two faces in 2 times its repeat, so it has no plastic work and no larger reconstruction. The faces are as the cut leaves them, and may keep part of the boundary. They may also be rough, or rebuild within that repeat as they relax. r²SCAN relaxed the faces on a coarser mesh, and their energy is on one as fine as the bicrystal's. The values in PBEsol and RPBE are single points on r²SCAN's structures, scaled evenly to each method's own bulk volume. The bicrystal's mesh has 96 k-points, a Gaussian smearing of 0.15 eV is extrapolated to none, and the smooth cutoff's middle is 510 eV in r²SCAN, 480 eV in PBEsol and 480 eV in RPBE. The search for lower electronic states was on for these energies.", "search": "Potentials only proposed the structures. 6,498 trials, many with annealing, varied the grains' slide and the boundary's number of atoms, in repeats of up to 2 coincidence cells, at the crystal's own composition. Most ran on the learned potential NEP89, and the learned potential PET-MAD ranked the best. The first two searches, which were independent, did not end on the same energy. r²SCAN relaxed 5 candidates, and this is the lowest that ended soundly, or the simplest within 0.003 J/m² plus 0.7% of it. The cut is the weakest that the potential found in 714 trials, in the boundary's own repeat and a larger one. It tried flat and wavy cuts, and others from annealing which side each atom goes to, on a fitted count of broken bonds.", "lab_check": "Our energies of conducting compounds' boundaries have no lab check, as we found no usable measurement.", "our_tests": "These are of samples from all our crystals. Of 62 boundaries searched again, about three times as long and from other seeds, 4 fell by 3 to 5% in energy and no other by over 1%. In 30, grains 1.7 times as thick changed the energy by 1.3% on average (at most 6.5%), and the excess volume by 0.03 Å (10% of its mean). Relaxing 13 again, with no symmetry and the program's own tolerances and test for saddles, left 12 within 0.5%, while one grain of the other transformed. On six, VASP's r²SCAN was within 3% of our DFT code's in the work of separation, and in the energy within 4%, or 0.003 J/m² for a twin of 0.02.", "doubts": ["Its work of separation is an upper bound, as a larger repeat or a further search may find a weaker cut.", "Some of these results are doubtful; see the notes after them."], "geometry": {"relation": "The upper grain is the lower one turned by 180° about the boundary's normal.", "disorientation_deg": 97, "lower_grain's_directions": {"x": "[1-210]", "y": "[20-2-3]"}, "r²SCAN_lattice_constants_A": [2.937, 2.937, 2.885], "in_series": ["twins by 180° on planes through [1-210], at 81° (twice the plane's angle to (0001))", "twins by 180° about the boundary's normal"]}, "boundary_energy_J_m2": {"r²SCAN": 2.618, "PBEsol": 2.594, "RPBE": 2.218}, "work_of_separation_J_m2": {"r²SCAN": 4.56, "PBEsol": 4.79, "RPBE": 3.55}, "agreement": "The methods agree on the sign of the boundary's energy, and span 15% of r²SCAN's value. The methods agree on the sign of the work of separation, and span 27% of r²SCAN's value.", "r²SCAN_plain_faces": {"about": "r²SCAN relaxed the perfect crystal's slab, 14 Å thick or more and in its smallest repeat, at the flat cut on this plane that the potential found weakest. Where the grains' planes differ, it's the mean of their two slabs. The work to those faces is the work of that cleaving less the boundary's energy.", "work_of_cleaving_the_perfect_crystal_J_m2": 6.87, "work_of_separation_to_those_faces_J_m2": 4.26}, "r²SCAN_form": {"about": "A bond joins unlike atoms within 2.78 Å, so any between like atoms go uncounted. An atom is disturbed if its nearest shells, of twelve or more atoms, lie, as a root mean square, over a tenth of the shortest bond from their places in either grain. A hole's radius is the distance from its middle to the nearest nucleus. Counts are for one boundary.", "excess_volume_A3_per_A2": 0.38, "repeat_in_coincidence_cells": 1, "repeat's_area_A2": 39.2, "the_boundary's_plane_is": "no mirror or glide plane", "disturbed_atoms_per_nm2": 63.7, "net_bonds_missing_per_nm2": 17.8, "bonds_cut_in_separation_per_nm2": 28.0, "shortest_distances_A": {"bicrystal": {"N–N": 2.44, "N–Ta": 2.07, "Ta–Ta": 2.83}, "bulk": {"N–N": 2.88, "N–Ta": 2.23, "Ta–Ta": 2.88}}, "roomiest_hole's_radius_A": {"bicrystal": 2.09, "bulk": 1.84}}, "r²SCAN_sites": {"about": "The 12 most disturbed of the boundary's unlike sites, and then the bulk's.", "columns": ["element", "height_over_the_boundary_A", "in_each_repeat", "bonds", "shortest_bond_A", "mean_bond_A", "voronoi_volume_A3", "bader_charge_e"], "rows": [["N", -1.63, 1, 5, 2.09, 2.11, 9.4, -1.61], ["Ta", 1.8, 1, 3, 2.1, 2.14, 14.8, 1.13], ["Ta", -0.97, 1, 6, 2.11, 2.2, 10.9, 1.88], ["Ta", 0.84, 1, 3, 2.07, 2.31, 15.3, 0.61], ["N", -1.23, 1, 6, 2.07, 2.25, 11.1, -1.75], ["N", -0.2, 1, 5, 2.14, 2.2, 11.9, -1.66], ["N", 0.4, 1, 5, 2.1, 2.16, 10.4, -1.61], ["Ta", -0.05, 1, 5, 2.19, 2.22, 12.3, 1.41], ["Ta", -0.37, 1, 6, 2.1, 2.21, 11.2, 1.81], ["N", 1.5, 1, 6, 2.19, 2.2, 10.3, -1.75], ["N", 3.23, 1, 5, 2.1, 2.1, 10.9, -1.69], ["N", 2.36, 1, 6, 2.24, 2.31, 12.2, -1.71], ["Ta", "bulk", null, 6, 2.23, 2.23, 10.8, 1.66], ["N", "bulk", null, 6, 2.23, 2.23, 10.8, -1.66]]}, "r²SCAN_other_forms": [{"repeat_in_coincidence_cells": 1, "boundary_energy_J_m2": 2.697, "excess_volume_A3_per_A2": 0.36}, {"repeat_in_coincidence_cells": 1, "boundary_energy_J_m2": 2.769, "excess_volume_A3_per_A2": 0.51}], "r²SCAN_structure": {"about": "The relaxed bicrystal, in Cartesian Å. One boundary lies at z = 13.01, and the other at about 0.", "cell": [[2.937, 0.0, 0.0], [0.0, 13.356, 0.0], [0.0, 0.0, 26.025]], "atoms": ["N 1.47 8.48 0.40", "Ta 0.00 5.16 0.84", "Ta 1.47 11.86 1.33", "N 1.47 0.70 1.50", "Ta 1.47 2.91 1.80", "Ta 0.00 8.00 1.83", "N 0.00 10.27 1.88", "N 1.47 6.36 2.36", "Ta 0.00 0.33 3.08", "N 0.00 2.43 3.23", "Ta 1.47 9.92 3.52", "N 1.47 12.12 3.60", "Ta 0.00 6.00 4.01", "N 0.00 8.29 4.04", "N 1.47 4.52 4.72", "Ta 1.47 2.28 4.72", "Ta 0.00 11.81 5.24", "N 0.00 0.66 5.28", "Ta 1.47 8.01 5.69", "N 1.47 10.24 5.77", "N 0.00 6.46 6.23", "Ta 0.00 4.24 6.29", "N 1.47 2.63 6.87", "Ta 1.47 0.38 6.90", "Ta 0.00 9.96 7.44", "N 0.00 12.16 7.48", "Ta 1.47 6.19 7.89", "N 1.47 8.40 7.93", "N 0.00 4.59 8.45", "Ta 0.00 2.35 8.49", "N 1.47 0.76 9.09", "Ta 1.47 11.89 9.16", "Ta 0.00 8.08 9.61", "N 0.00 10.32 9.74", "N 1.47 6.61 9.94", "Ta 1.47 4.32 10.09", "N 0.00 2.76 10.55", "Ta 0.00 0.59 10.75", "N 1.47 12.37 11.32", "N 0.00 5.06 11.38", "Ta 1.47 10.01 11.48", "N 0.00 8.30 11.78", "Ta 1.47 6.48 12.04", "Ta 0.00 3.38 12.64", "N 0.00 1.16 12.81", "Ta 0.00 12.19 12.96", "N 1.47 4.87 13.41", "Ta 0.00 8.19 13.85", "Ta 1.47 1.49 14.35", "N 1.47 12.66 14.51", "Ta 1.47 10.45 14.81", "Ta 0.00 5.36 14.84", "N 0.00 3.08 14.90", "N 1.47 7.00 15.37", "Ta 0.00 13.02 16.09", "N 0.00 10.92 16.24", "Ta 1.47 3.44 16.54", "N 1.47 1.24 16.61", "Ta 0.00 7.36 17.02", "N 0.00 5.07 17.05", "Ta 1.47 11.07 17.73", "N 1.47 8.84 17.73", "Ta 0.00 1.54 18.25", "N 0.00 12.69 18.29", "Ta 1.47 5.34 18.70", "N 1.47 3.12 18.78", "N 0.00 6.90 19.24", "Ta 0.00 9.12 19.30", "N 1.47 10.72 19.89", "Ta 1.47 12.97 19.91", "Ta 0.00 3.40 20.45", "N 0.00 1.19 20.49", "Ta 1.47 7.16 20.90", "N 1.47 4.95 20.95", "N 0.00 8.77 21.46", "Ta 0.00 11.01 21.50", "N 1.47 12.60 22.10", "Ta 1.47 1.47 22.17", "Ta 0.00 5.27 22.62", "N 0.00 3.04 22.75", "N 1.47 6.74 22.95", "Ta 1.47 9.04 23.11", "N 0.00 10.60 23.57", "Ta 0.00 12.76 23.76", "N 1.47 0.98 24.33", "N 0.00 8.29 24.39", "Ta 1.47 3.35 24.50", "N 0.00 5.06 24.79", "Ta 1.47 6.87 25.05", "Ta 0.00 9.97 25.66", "N 0.00 12.20 25.82", "Ta 0.00 1.17 25.97"]}, "notes_on_the_results": {"doubts": ["Few or none of the search's random starts led straight to this form, so a lower one may well exist.", "On average its cut runs about 2 Å to one side of the boundary's plane, so one face may keep most or all of the boundary.", "In r²SCAN, PBEsol and RPBE the cleaved cell is spin-polarised."]}, "run_times": ["search for the boundary's low forms, on the learned potential NEP89 (in LAMMPS) and the learned potential PET-MAD, 6 runs: 1,025 to 1,330 s each on 16 vCPUs (AMD EPYC, Intel Xeon).", "r²SCAN relaxation of the bulk, in our DFT code (2 atoms): 33 s on 16 vCPUs (AMD EPYC).", "r²SCAN relaxation of one form of the boundary, with single points of it and of the perfect crystal, in our DFT code, 4 runs (84 to 92 atoms): 702 to 2,836 s each on 16 vCPUs (AMD EPYC, Intel Xeon).", "r²SCAN relaxation of one form of the boundary, with single points of it and of the perfect crystal, in our DFT code (172 atoms): 2,363 s on 32 vCPUs (AMD EPYC 9755).", "r²SCAN single points of the bicrystal and the perfect crystal, in our DFT code, in which at least one calculation stopped for want of memory: 2,061 s on 16 vCPUs (Intel Xeon).", "r²SCAN single points of the bicrystal and the perfect crystal, in our DFT code (92 atoms): 1,638 s on 32 vCPUs (Intel Xeon).", "search for the weakest cut, on the learned potential PET-MAD, 2 runs (92 to 184 atoms): 122 to 226 s each on 16 vCPUs (AMD EPYC, Intel Xeon).", "r²SCAN relaxation and single point of the cleaved cell, in our DFT code, 2 runs (92 atoms): 9,960 to 26,695 s each on 32 vCPUs (Intel Xeon).", "search for the weakest cut, by annealing on broken bonds and then on the learned potential PET-MAD, 2 runs (92 to 184 atoms): 276 to 332 s each on 16 vCPUs (AMD EPYC, Intel Xeon).", "r²SCAN relaxation and single point of the cleaved cell, in our DFT code, 2 runs (52 to 184 atoms): 253 to 949 s each on one H100.", "PBEsol relaxation of the bulk, in our DFT code (2 atoms): 27 s on 16 vCPUs (AMD EPYC).", "PBEsol single points of the bicrystal and the perfect crystal, in our DFT code (92 atoms): 35 s on one H100.", "PBEsol single point of the cleaved cell, in our DFT code (184 atoms): 150 s on one H100.", "RPBE relaxation of the bulk, in our DFT code (2 atoms): 26 s on 16 vCPUs (AMD EPYC).", "RPBE single points of the bicrystal and the perfect crystal, in our DFT code (92 atoms): 40 s on one H100.", "RPBE single point of the cleaved cell, in our DFT code (184 atoms): 160 s on one H100.", "r²SCAN single points of the bicrystal and the perfect crystal, in our DFT code, 2 runs (88 to 92 atoms): 81 to 144 s each on one H100.", "search for the perfect crystal's weakest flat cut, on the learned potential PET-MAD (52 atoms): 27 s on 8 vCPUs (AMD EPYC)."]}